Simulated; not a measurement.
{"title": "In dissolved in NbB₂", "series": ["Guests in NbB₂, between the sites", "Guests in NbB₂, on the B site", "Guests in NbB₂, on the Nb site", "In in conducting borides, oxides and phosphides, between the sites", "In in conducting borides, oxides and phosphides, on a metal's site", "In in conducting borides, oxides and phosphides, on a non-metal's site"], "method": "Plane-wave PAW DFT in our DFT code, in a neutral periodic cell of the ideal crystal, of fixed size, at 0 K, with no zero-point energy or spin–orbit coupling. The learned potential PET-OMat-S 1.0 proposed starting structures, and gives none of the values. r²SCAN relaxed them with quicker settings: a 2×2×2 k-mesh, a smearing of 0.2 eV, coarser grids, larger cores for a host's late metals, and plane waves that fade out around 390 eV. r²SCAN's energies are single points at those structures, on a 6×6×5 mesh (interpolated from a coarser one) with that cutoff at 390 eV and a search for lower electronic and magnetic states, and are extrapolated from a smearing of 0.1 eV to none. PBEsol, RPBE and optB86b-vdW gave single points on the coarse mesh, with spin only where r²SCAN has moments and with those structures stretched to each one's own lattice, and take r²SCAN's correction for the mesh.", "definitions": "A solution energy is that of putting one guest atom in the crystal, and is positive where that costs energy. The guest comes from body-centred tetragonal In. A removed host atom joins its own pure element (body-centred cubic Nb; α-rhombohedral B), so energies for different sites aren't for one equilibrium. A relaxation volume is by how much the defect would swell the crystal at a fixed shape (which the bulk modulus also assumes), from the cell's pressure. The strain energy is roughly what that swelling would take off the solution energy, and hasn't been taken off.", "known_errors": "These solution energies haven't been checked against measurements. In tests, a final mesh 1.6 times as dense moved 9 solution energies by 0.03 eV on average (0.9% of their size, and 0.06 eV at most). Cells of twice the size moved 15 solution energies by 0.05 eV on average (1.4% of their size, and 0.19 eV at most). VASP in our DFT code's place moved 9 solution energies by 0.01 eV on average (0.3% of their size, and 0.03 eV at most).", "host": {"name": "NbB₂", "structure": "AlB₂ type", "space_group": "P6/mmm (191)", "r²SCAN lattice constants, Å": [3.102, 3.102, 3.324], "r²SCAN bulk modulus, GPa": 297, "supercell": "192 sites, at least 12.41 Å from their images", "formation energy, eV per atom": {"r²SCAN": -0.75, "PBEsol": -0.79, "RPBE": -0.71, "optB86b-vdW": -0.74}, "r²SCAN mean Bader charges, e": {"Nb": 1.42, "B": -0.71}}, "sites": {"on the Nb site": {"solution energy, eV": {"against pure Nb": {"r²SCAN": 5.42, "PBEsol": 5.54, "RPBE": 5.48, "optB86b-vdW": 5.44}}, "agreement": "r²SCAN, PBEsol, RPBE and optB86b-vdW put it from 5.42 to 5.54 eV, a spread of 2% of r²SCAN's value.", "in r²SCAN": {"guest's nearest atoms' distances, Å": {"B": [2.49, 2.49, 2.49, 2.49, 2.49, 2.49, 2.49, 2.49, 2.49, 2.49, 2.49, 2.49], "Nb": [3.1, 3.1, 3.1, 3.1, 3.1, 3.1]}, "guest's Bader charge, e": 1.33, "guest's Bader volume, Å³": 11.3, "guest's moment, μB": 0.0, "relaxation volume, Å³": 4.2, "those distances in the perfect crystal, Å": {"B": [2.44, 2.44, 2.44, 2.44, 2.44, 2.44, 2.44, 2.44, 2.44, 2.44, 2.44, 2.44], "Nb": [3.1, 3.1, 3.1, 3.1, 3.1, 3.1]}, "guest's distance from the site, Å": 0.0, "largest move of a host atom, Å": 0.07, "strain energy of the fixed cell, eV": 0.01, "atoms around the guest (x y z from it, Å)": "B 0.00 1.80 -1.72; B 0.00 -1.80 -1.72; B 0.00 -1.80 1.72; B 0.00 1.80 1.72; B -1.56 -0.90 -1.72; B -1.56 0.90 -1.72; B -1.56 0.90 1.72; B -1.56 -0.90 1.72; B 1.56 -0.90 -1.72; B 1.56 0.90 -1.72; B 1.56 -0.90 1.72; B 1.56 0.90 1.72; Nb -3.10 0.00 0.00; Nb 3.10 0.00 0.00; Nb -1.55 -2.69 0.00; Nb -1.55 2.69 0.00; Nb 1.56 -2.69 0.00; Nb 1.56 2.69 0.00; Nb 0.00 0.00 -3.40; Nb 0.00 0.00 3.40"}}, "on the B site": {"solution energy, eV": {"against pure B": {"r²SCAN": 7.55, "PBEsol": 7.57, "RPBE": 7.64, "optB86b-vdW": 7.49}}, "agreement": "r²SCAN, PBEsol, RPBE and optB86b-vdW put it from 7.49 to 7.64 eV, a spread of 2% of r²SCAN's value.", "in r²SCAN": {"guest's nearest atoms' distances, Å": {"B": [2.09, 2.09, 2.09], "Nb": [2.64, 2.64, 2.64, 2.64, 2.64, 2.64]}, "guest's Bader charge, e": -0.31, "guest's Bader volume, Å³": 14.6, "guest's moment, μB": 0.0, "relaxation volume, Å³": 19.1, "those distances in the perfect crystal, Å": {"B": [1.79, 1.79, 1.79]}, "guest's distance from the site, Å": 0.0, "largest move of a host atom, Å": 0.3, "strain energy of the fixed cell, eV": 0.19, "atoms around the guest (x y z from it, Å)": "B 1.81 1.04 0.00; B -1.81 1.04 0.00; B 0.00 -2.09 0.00; Nb -1.66 -0.96 1.81; Nb 1.66 -0.96 1.81; Nb -1.66 -0.96 -1.81; Nb 1.66 -0.96 -1.81; Nb 0.00 1.92 1.81; Nb 0.00 1.92 -1.81; B 1.58 -2.73 0.00; B -1.57 2.73 0.00; B 1.57 2.73 0.00; B -1.58 -2.73 0.00; B 3.15 0.00 0.00; B -3.15 0.00 0.00; B 0.00 0.00 3.32; B 0.00 0.00 -3.32"}}, "added, as an interstitial": {"solution energy, eV": {"r²SCAN": 12.11, "PBEsol": 12.22, "RPBE": 12.03, "optB86b-vdW": 11.95}, "agreement": "r²SCAN, PBEsol, RPBE and optB86b-vdW put it from 11.95 to 12.22 eV, a spread of 2% of r²SCAN's value.", "in r²SCAN": {"form": "The guest is on a site of B, 0.01 Å from its centre. Empty or shared site: B (1.8 Å from the guest). An atom of B (2.2 Å from the guest) lies off the sites, 1.57 Å from an atom of B. An atom of B (2.2 Å from the guest) lies off the sites, 1.57 Å from an atom of B.", "guest's nearest atoms' distances, Å": {"B": [2.09, 2.09, 2.15, 2.15], "Nb": [2.65, 2.65, 2.7, 2.7, 2.7, 2.7]}, "guest's Bader charge, e": 0.02, "guest's Bader volume, Å³": 13.7, "guest's moment, μB": 0.0, "relaxation volume, Å³": 29.4, "atoms around the guest (x y z from it, Å)": "B 1.81 1.04 0.00; B -1.81 1.04 0.00; B 0.00 -2.01 -0.79; B 0.00 -2.01 0.78; Nb 0.00 1.92 1.82; Nb 0.00 1.92 -1.82; Nb 1.66 -0.94 1.92; Nb -1.66 -0.94 1.92; Nb -1.66 -0.93 -1.92; Nb 1.66 -0.94 -1.92; B 1.44 -2.67 0.00; B -1.44 -2.67 0.00; B 3.13 -0.01 0.00; B -3.13 -0.01 0.00; B 1.58 2.72 0.00; B -1.58 2.72 0.00; B 0.00 0.00 -3.36; B 0.00 0.00 3.36", "strain energy of the fixed cell, eV": 0.45}}}, "notes_on_the_results": {"doubts": ["In r²SCAN this ideal crystal would gain by forming vacancies at any chemical potentials, so a real one probably differs from it, and nothing is given for an equilibrium."]}, "run_times": ["r²SCAN relaxation of the perfect supercell, in our DFT code (192 atoms): 84 s on 16 vCPUs (AMD EPYC).", "r²SCAN single points at the full cutoff, on the fine mesh with a search for lower electronic states, and on the coarse mesh, in our DFT code (192 atoms): 821 s on 16 vCPUs (AMD EPYC).", "single points in PBEsol, RPBE, optB86b-vdW, in our DFT code (192 atoms): 158 s on 8 vCPUs (AMD EPYC).", "relaxations of a reference crystal or molecule in each functional, in our DFT code, 8 runs (1 to 36 atoms): 5 to 49 s each on 8 vCPUs (AMD EPYC).", "a search for single sites' forms with the learned potential PET-OMat-S 1.0, which only proposes structures, 2 runs (192 atoms): 82 to 96 s each on 4 vCPUs (AMD EPYC).", "r²SCAN relaxations of one site, in our DFT code, 2 runs (192 atoms): 106 to 140 s each on 8 vCPUs (AMD EPYC 9755).", "r²SCAN single points at the full cutoff, on the fine mesh with a search for lower electronic states, and on the coarse mesh, in our DFT code, 9 runs (192 to 193 atoms): 31 to 38 s each on one H100.", "single points in PBEsol, RPBE, optB86b-vdW, in our DFT code, 3 runs (192 to 193 atoms): 10 to 38 s each on one H100.", "a search for forms and paths with the learned potential PET-OMat-S 1.0, which only proposes structures, 2 runs (193 atoms): 6,823 to 8,347 s each on 8 vCPUs (AMD EPYC).", "a stretch of the search for the lowest path, which is many r²SCAN relaxations and elastic bands, in our DFT code (193 atoms): 1,324 s on one H100."]}